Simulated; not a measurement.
{"material": "P-3m1 Ni₂In₃(10-10) on Fm-3m Rb₂Te(111)", "family": "metals on semiconductors and insulators", "design": {"substrate": "Rb2Te", "film": "Ni2In3", "fit": 1}, "method": "One abrupt interface between two stoichiometric slabs in vacuum, at 0 K, with the film strained to the substrate. Each crystal was relaxed beforehand in r²SCAN+rVV10 in VASP. The learned potential PET-MAD ranked its faces and endings, and with D3 chose the arrangement, and but for a ferromagnet set the film's thinning and inner displacements and each slab's far face, which DFT holds as they are. r²SCAN+rVV10 in our DFT code (PAW, 480 eV, dipole correction) relaxed up to 6 Å on each side of the interface, and the same atoms of each slab alone, for up to three pairs of endings. The values are those of the pair with the highest work of separation less what its two cuts cost in the potential. Band edges are those of the unstrained bulk crystals in HSE06, plus any spin–orbit shift from r²SCAN in VASP, lined up by the atoms' potentials in each slab's middle, and followed to the interface along any field there.", "check_against_measurements": {"summary": "The barriers were compared with published measurements on 249 pairs, whatever face was measured and with a pair's two barriers related by its measured gap, and were 0.45 eV off for electrons and 0.53 for holes (root mean square), with the largest misses on wide gaps. Their differences between two substrates under one metal beat predicting none, though for electrons only narrowly without the gaps of over 5 eV, but those between two metals on one substrate didn't: they were 0.44 eV off against 0.38, though 70% of those measured at 0.2 eV or more had the right sign. The works were compared with those of 62 pairs, mostly from liquid drops on ceramics or glass and then raised by 28% (the median by which the solid metals' calculated surface energies exceed their liquids' measured surface tensions), and were 0.76 J/m² too high on average, most of all on nitrides, SiC and diamond, and their differences were worse than predicting none (1.04 against 0.54 J/m²). The dipole is unchecked. Where two metals' barriers were calculated to differ by 0.65 eV or more, the measured difference was typically a third of that, so a ranking of metals is the calculation's, and may not hold in real contacts. The 25 electron barriers that were calculated at 0.6 eV or less, with 1.5 eV or more for holes, were 0.5 eV too low on average. About a fifth of the library was added after this comparison: most of its magnets, ordered alloys and semimetals, every crystal of over 24 atoms, and those with Pr, Nd or a noble gas. Eleven electron barriers with those metals, seven of them Cr's, were then 0.77 eV off, or 0.43 without Cr on BN, which was 2.2 eV too low. Three more were stopped unfinished.", "properties": {"electron barrier": {"bar": "missed, with an error in a change of substrate of 0.63 eV, against a bar of 0.40 and 1.31 for predicting no change", "least_change_taken_as_resolved": "0.65 eV"}, "hole barrier": {"bar": "missed, with an error in a change of substrate of 0.80 eV, against a bar of 0.40 and 1.71 for predicting no change", "least_change_taken_as_resolved": "0.8 eV"}}, "failed": {"a barrier's change between two metals on one substrate": "an error of 0.44 eV, against a bar of 0.40 and 0.38 for predicting no change", "work of separation": "an error in a change of 1.04 J/m², against a bar of 0.45 and 0.54 for predicting no change"}}, "known_limit": "Against measurements of liquid metals on crystals with a gap, this method's works of separation did worse than predicting no change. They are those of ideal, clean faces, and can be many times the measured ones, above all on diamond, SiC and nitrides. Where a line on other endings gives only their values, their warnings weren't printed. Such an ending may have a field, charge in its bands, next to no gap or rearranged atoms, as about half of those in a test of junctions did. Our DFT code often warns that a k-mesh, which is shifted off Γ, lacks the crystal's symmetry. For 107 bulk crystals with that warning, the HSE06 gaps were within 0.1 eV of VASP's. Its effect on the slabs is untested.", "warnings": ["Nothing tests whether the two crystals would react, or whether this interface could be grown. Other faces, endings or oxygen contents can give very different values."], "substrate": {"formula": "Rb2Te", "space_group": "Fm-3m", "lattice_lengths_A": [8.488, 8.488, 8.488], "face": "(111)", "cells_in_the_ending": 1, "outer_planes_before_relaxing": "Rb, Te at 1.2 Å, Rb at 2.5 Å", "hse06_gap_eV": 2.52, "spin_orbit_coupling_included": true, "bare_ionisation_energy_eV": 3.54, "bare_electron_affinity_eV": 1.02}, "film": {"formula": "Ni2In3", "space_group": "P-3m1", "lattice_lengths_A": [4.377, 4.377, 5.264], "face": "(10-10)", "cells_in_the_ending": 1, "outer_planes_before_relaxing": "NiIn, NiIn at 1.3 Å, In at 2.5 Å", "bare_work_function_eV": 4.31}, "fit": "4 cells of Ni₂In₃(10-10) on 3 of Rb₂Te(111), with [2-42-3] along [1-21], in 93.6 Å² and 116 atoms; the film is strained by +2.9% and −1.2% in the plane and −0.5% along its normal", "values": {"electron_barrier_eV": 0.81, "hole_barrier_eV": 1.71, "work_of_separation_J_per_m2": 0.5, "shortest_distance_across_A": 2.95, "interface_dipole_eV": 2.48}, "standard_errors": {"interface_dipole_eV": 0.05, "shortest_distance_across_A": 0.04}, "definitions": {"electron_barrier_eV": "The substrate's conduction edge less the Fermi level.", "hole_barrier_eV": "The Fermi level less the substrate's valence edge.", "work_of_separation_J_per_m2": "The energy to part the interface into two relaxed slabs, with the film still strained.", "shortest_distance_across_A": "The shortest distance between an atom of the substrate and one of the film.", "interface_dipole_eV": "How far joining raises the film's levels against the substrate's, from where a common vacuum level puts them.", "standard_errors": "Rough allowances for tied endings, a field in a slab or charge in r²SCAN's bands. They aren't statistical, and leave out the method's own error."}, "search": ["the learned potential PET-MAD, with D3's dispersion, relaxed 32 placings of 2 pairs of endings, and has a work of separation of 0.52 J/m² for this one", "Rb₂Te ends, before relaxing and in one cell of its face, in Rb, Te at 1.2 Å, Rb at 2.5 Å", "Ni₂In₃ ends, before relaxing and in one cell of its face, in NiIn, NiIn at 1.3 Å, In at 2.5 Å"], "other_endings": ["in the same DFT with Ni₂In₃ ending in In, NiIn at 1.3 Å, NiIn at 2.5 Å, which ranks 0.01 J/m² behind: electron barrier 0.80 eV, hole barrier 1.72 eV, dipole +2.39 eV and work of separation 0.49 J/m²", "another pair of endings ties with the first, in this ranking or in the potential's alone, so its values could have come first"], "bonding": "shortest distance across 2.95 Å (Ni–Rb, the film's atom first); contacts within 1.17 times their covalent radii and 0.7 Å of both atoms' shortest: Ni–Rb 5.3 per nm² at 2.95–3.68 Å, In–Te 2.1 per nm² at 3.13–3.23 Å, In–Rb 4.3 per nm² at 3.52–3.72 Å", "structure": {"cell_A": [[0.0, 10.396, 0.0], [-9.003, -5.198, 0.0], [0.0, 0.0, 46.08]], "symbols": "Rb Te Rb Rb Te Rb Rb Te Rb Rb Te Rb Rb Te Rb Rb Te Rb Rb Te Rb Rb Te Rb Rb Te Rb Rb Te Rb Rb Te Rb Rb Te Rb In Ni In Ni In In Ni In Ni In In Ni In Ni In In Ni In Ni In In Ni In Ni In In Ni In Ni In In Ni In Ni In In Ni In Ni In In Ni In Ni In In Ni In Ni In In Ni In Ni In In Ni In Ni In In Ni In Ni In In Ni In Ni In In Ni In Ni In In Ni In Ni In", "substrate_atoms": 36, "positions_from_the_learned_potential_A": [[-6.0, 3.47, 6.64], [-6.0, 0.0, 7.82], [-3.0, 1.74, 9.09], [-6.0, -0.0, 11.53], [-3.0, 1.73, 12.75], [-6.0, 3.47, 13.98], [-3.0, 1.73, 16.43], [-6.0, 3.47, 17.65], [-6.0, -0.0, 18.88], [-6.01, 3.48, 21.34], [-5.94, -0.05, 22.43], [-3.01, 1.74, 23.05], [-0.0, 3.47, 6.64], [-0.0, 0.0, 7.82], [-6.0, -3.46, 9.09], [-9.0, 5.2, 11.53], [-6.0, 6.93, 12.75], [-9.0, -1.73, 13.98], [-6.0, 6.93, 16.43], [0.0, 3.47, 17.65], [-9.0, 5.2, 18.88], [-0.0, 3.4, 21.35], [-8.95, 5.02, 22.55], [-6.15, -3.37, 23.41], [-3.0, -1.73, 6.64], [-3.0, 5.2, 7.82], [-9.0, 1.74, 9.09], [-3.0, 5.2, 11.53], [0.0, 6.93, 12.75], [-3.0, 8.66, 13.98], [0.0, 6.93, 16.43], [-3.0, 8.66, 17.65], [-3.0, 5.2, 18.88], [-2.94, 8.61, 21.34], [-3.1, 5.28, 22.55], [-8.93, 1.46, 23.31], [-1.06, -0.02, 39.44], [-4.04, 6.06, 38.2], [-1.78, 7.36, 38.32], [-1.9, -0.51, 36.9], [-4.15, -1.8, 36.9], [-0.18, 8.28, 35.69], [-5.13, -2.37, 34.43], [-2.86, -1.06, 34.38], [-3.03, 1.43, 33.17], [-5.31, 0.13, 33.2], [-1.27, -0.14, 31.93], [-4.02, 6.08, 30.68], [-1.74, 7.38, 30.65], [-1.93, -0.53, 29.42], [-4.17, -1.81, 29.33], [-2.44, 1.79, 28.27], [-5.2, -2.42, 26.84], [-2.94, -1.12, 26.56], [-3.16, 1.37, 25.97], [-5.49, 0.06, 25.49], [-5.56, -2.62, 39.44], [-8.54, 3.46, 38.2], [-6.28, 4.76, 38.32], [-6.4, -3.1, 36.9], [-8.65, -4.4, 36.9], [-4.69, 5.68, 35.69], [-0.63, 0.23, 34.43], [-7.36, -3.66, 34.38], [-7.53, -1.17, 33.17], [-0.8, 2.73, 33.2], [-5.77, -2.74, 31.93], [-8.52, 3.48, 30.68], [-6.25, 4.78, 30.65], [-6.42, -3.11, 29.41], [-8.69, -4.41, 29.42], [-6.87, -0.77, 28.19], [-0.75, 0.19, 26.96], [-7.42, -3.68, 26.85], [-7.69, -1.25, 25.89], [-0.92, 2.64, 25.74], [-7.82, 1.28, 39.44], [-1.79, 2.16, 38.2], [-8.53, -1.73, 38.32], [-8.65, 0.79, 36.9], [-1.9, 4.69, 36.9], [-6.94, -0.82, 35.69], [-2.88, 4.13, 34.43], [-0.61, 5.44, 34.38], [-0.78, 7.93, 33.17], [-3.06, 6.63, 33.2], [-8.03, 1.15, 31.93], [-1.77, 2.18, 30.68], [-8.5, -1.71, 30.65], [-8.67, 0.78, 29.4], [-1.93, 4.68, 29.4], [-0.13, 8.33, 28.22], [-2.97, 4.05, 26.93], [-0.65, 5.41, 26.8], [-0.92, 7.86, 25.93], [-3.13, 6.41, 25.5], [-3.31, 3.87, 39.44], [-6.29, -0.44, 38.2], [-4.03, 0.87, 38.32], [-4.15, 3.39, 36.9], [-6.4, 2.1, 36.9], [-2.43, 1.78, 35.69], [-7.38, 1.53, 34.43], [-5.11, 2.84, 34.38], [-5.28, 5.33, 33.17], [-7.56, 4.03, 33.2], [-3.52, 3.75, 31.93], [-6.27, -0.42, 30.68], [-3.99, 0.89, 30.65], [-4.19, 3.4, 29.41], [-6.42, 2.09, 29.33], [-4.63, 5.72, 28.2], [-7.47, 1.52, 26.85], [-5.21, 2.83, 26.58], [-5.44, 5.28, 25.9], [-7.81, 4.11, 25.51]], "relaxed_positions_A": [[-6.0, 3.47, 6.64], [-6.0, 0.0, 7.82], [-3.0, 1.74, 9.09], [-6.0, 0.0, 11.53], [-3.0, 1.73, 12.75], [-6.0, 3.47, 13.98], [-3.0, 1.73, 16.43], [-6.0, 3.47, 17.65], [-6.0, 0.0, 18.88], [-5.99, 3.48, 21.36], [-5.92, -0.03, 22.39], [-2.99, 1.74, 23.06], [-0.0, 3.47, 6.64], [-0.0, 0.0, 7.82], [-6.0, -3.46, 9.09], [-9.0, 5.2, 11.53], [-6.0, 6.93, 12.75], [-9.0, -1.73, 13.98], [-6.0, 6.93, 16.43], [0.0, 3.47, 17.65], [-9.0, 5.2, 18.88], [0.01, 3.39, 21.38], [-8.94, 5.04, 22.47], [-6.16, -3.37, 23.41], [-3.0, -1.73, 6.64], [-3.0, 5.2, 7.82], [-9.0, 1.74, 9.09], [-3.0, 5.2, 11.53], [0.0, 6.93, 12.75], [-3.0, 8.66, 13.98], [0.0, 6.93, 16.43], [-3.0, 8.66, 17.65], [-3.0, 5.2, 18.88], [-2.93, 8.62, 21.37], [-3.07, 5.28, 22.49], [-8.92, 1.45, 23.33], [-1.07, -0.02, 39.45], [-4.05, 6.06, 38.21], [-1.78, 7.36, 38.34], [-1.9, -0.51, 36.91], [-4.15, -1.8, 36.91], [-0.19, 8.28, 35.71], [-5.14, -2.37, 34.45], [-2.87, -1.06, 34.4], [-3.04, 1.43, 33.18], [-5.31, 0.13, 33.21], [-1.28, -0.14, 31.94], [-4.02, 6.08, 30.7], [-1.75, 7.38, 30.66], [-1.92, -0.52, 29.42], [-4.16, -1.81, 29.34], [-2.43, 1.79, 28.29], [-5.21, -2.42, 26.84], [-2.95, -1.11, 26.58], [-3.18, 1.38, 25.98], [-5.5, 0.06, 25.49], [-5.57, -2.62, 39.45], [-8.55, 3.46, 38.21], [-6.28, 4.76, 38.34], [-6.4, -3.1, 36.91], [-8.66, -4.4, 36.91], [-4.69, 5.68, 35.71], [-0.63, 0.23, 34.45], [-7.37, -3.66, 34.4], [-7.54, -1.17, 33.18], [-0.81, 2.73, 33.21], [-5.78, -2.74, 31.94], [-8.53, 3.48, 30.7], [-6.25, 4.78, 30.66], [-6.42, -3.1, 29.4], [-8.69, -4.41, 29.44], [-6.86, -0.76, 28.22], [-0.77, 0.19, 26.96], [-7.43, -3.68, 26.85], [-7.69, -1.24, 25.92], [-0.93, 2.64, 25.77], [-7.82, 1.28, 39.45], [-1.8, 2.16, 38.21], [-8.54, -1.73, 38.34], [-8.65, 0.79, 36.91], [-1.9, 4.69, 36.91], [-6.94, -0.82, 35.71], [-2.89, 4.13, 34.45], [-0.61, 5.44, 34.4], [-0.79, 7.93, 33.18], [-3.06, 6.62, 33.21], [-8.03, 1.15, 31.94], [-1.77, 2.18, 30.7], [-8.5, -1.71, 30.66], [-8.67, 0.79, 29.4], [-1.93, 4.68, 29.42], [-0.13, 8.33, 28.24], [-2.98, 4.04, 26.94], [-0.67, 5.41, 26.81], [-0.93, 7.86, 25.96], [-3.16, 6.41, 25.52], [-3.32, 3.87, 39.45], [-6.3, -0.44, 38.21], [-4.03, 0.87, 38.34], [-4.15, 3.39, 36.91], [-6.4, 2.1, 36.91], [-2.44, 1.78, 35.71], [-7.39, 1.53, 34.45], [-5.12, 2.84, 34.4], [-5.29, 5.33, 33.18], [-7.56, 4.03, 33.21], [-3.53, 3.75, 31.94], [-6.27, -0.42, 30.7], [-4.0, 0.89, 30.66], [-4.18, 3.4, 29.42], [-6.42, 2.1, 29.35], [-4.63, 5.72, 28.23], [-7.49, 1.51, 26.85], [-5.22, 2.82, 26.62], [-5.44, 5.28, 25.94], [-7.82, 4.1, 25.55]], "largest_force_eV_per_A": 0.025}, "run_times": ["structure search with the learned potential PET-MAD and D3 (116 atoms): 128 s on 16 vCPUs (AMD EPYC).", "r²SCAN+rVV10 potentials and edges of a bulk crystal in our DFT code (3 atoms): 4 s on 16 vCPUs (AMD EPYC).", "HSE06 band edges of a bulk crystal in our DFT code (3 atoms): 5 s on 16 vCPUs (AMD EPYC).", "r²SCAN+rVV10 relaxation of a slab in our DFT code, 5 runs (36 to 116 atoms): 28 to 265 s each on 16 vCPUs (AMD EPYC, Intel Xeon).", "r²SCAN+rVV10 single point of a slab in our DFT code, 5 runs (36 to 116 atoms): 30 to 587 s each on 16 vCPUs (AMD EPYC, Intel Xeon)."]}